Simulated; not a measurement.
{"reaction": "Ti(N(CH3)2)2Cl2 + OH → Ti(CH3NCH2)(N(CH3)2)Cl2 + H2O", "what": "Abstraction in the gas: OH takes H from C.", "about": "One reaction of two uncharged molecules in the gas. The first is a precursor for atomic layer or chemical vapour deposition, a fragment of one or the product of its earlier exchanges, and the other a co-reactant, etchant, by-product or radical that it may meet. Such reactions run where doses overlap, and are only analogues of those on a surface. The reaction was listed by rule, so the same pair may react faster in another way, and its molecules may never have been made. Each is taken as a monomer, though some, such as BH3 and many of Al's, dimerise. Formulas show which atoms are joined, and no multiple bonds.", "method": {"program": "PySCF 2.15.1, in Gaussian basis sets with density fitting. Elements beyond Kr have scalar-relativistic core potentials, and lighter ones no relativity.", "search": "The learned potential OrbMol-v2 searched each molecule's shapes, conformers and spins. It sought the path from random guesses with the bonds half made, and by drawing the free molecules together, and followed each saddle down on both sides. Isomers of one complex are taken to interconvert freely.", "structures": "The lowest few forms of each molecule and the lowest path's saddles were relaxed in ωB97X-D3(BJ), in def2-TZVP with def2-SVP on C and H. So were that path's intermediates, and the reactants' complex and the deepest one where the potential binds them by over 34 kJ/mol, in one whole spin. That functional also gave the harmonic vibrations (by finite differences), the dipoles, the Mayer bond orders and the Hirshfeld charges, whose free atoms are spherical, spin-restricted Hartree–Fock ones.", "energies": "Single points on those structures in def2-TZVPD, with no counterpoise correction. ωB97M-V is the main method, and each molecule has the spin that is lowest in it. Open shells are unrestricted, and so is a singlet saddle, pair's complex or molecule with a partly filled d shell, where ωB97X-D3(BJ) finds that lower. Those states were tested for stability only in that functional, from which the others start. The d⁰ molecules of Cr, Ru and Os were tested too, unless a doubt says otherwise, but are taken as open shells only where all four functionals prefer that by 8 kJ/mol or more, since exact exchange favours it. Other singlet molecules are restricted and untested. r²SCAN has no exact exchange, and usually puts barriers too low. Spin–orbit coupling is left out, but for the levels of free O, OH and halogen atoms, which are from separate first-order PBE0 runs in our DFT code.", "thermal_terms": "Ideal gases at 1 bar, of rigid rotors with unscaled harmonic vibrations, each in one conformer. The entropy of modes under about 100 cm⁻¹ is damped by Grimme's formula. All the methods share these terms.", "rates": "Transition-state theory from the free reactants over each saddle, with Eckart's tunnelling. That is in series with their meeting, as hard spheres 5 Å across, and with the products' parting, by detailed balance with such a meeting (or for a single product, with its falling apart at kT/h). They're forward rates, in the limit of high pressure, with any complex in a steady state. An error of 10 kJ/mol changes one eightfold at 300 °C. The shared entropies' error can be tenfold too, and isn't in the spread."}, "known_errors": ["Against measurements on small molecules, ωB97M-V missed three of our five marks. Its reaction enthalpies are off by 7 kJ/mol on average (8%) in 27 cases with no transition metal, which passed, and by 20 (24%) in 14 with one, which missed. Its 16 rates of abstraction are off threefold on average, which passed. Its 12 other rates are off twentyfold, and their changes between like cases by 106%, which missed. The worst are its only two of transition metals: Ti(NMe2)4 with NH3 is ten million times too slow, for no known reason, and Fe(CO)4 with H2, which changes spin, 20,000 times too fast. Its 20 activation energies are off by 7 kJ/mol (42%), which missed. In that order CCSD(T), which lacks that Ti case, is off by 6%, 16%, elevenfold, eightfold and 21%. Four more cases have no calculated rate. Nearly all the rates are of silanes and germanes, and none is of Mo, W, Ru, Rh or Ir, nor of an exchange between centres, a silylation, an addition to an oxo or a transfer of O.", "In 47 random cases with a rate, most of them small, a separate search from other random starts gave one over ten times higher in 1 (2%), by 300,000 times, and over ten times lower in 2.", "DFT refines only the potential's lowest saddle for a stage, unless that fails. "], "molecules": {"Ti(N(CH3)2)2Cl2": {"spin": "singlet", "reacting_bonds": ["C–H 1.11 Å, order 0.95"], "dipole_D": 4.69, "symmetry_number": 1}, "OH": {"spin": "doublet", "dipole_D": 1.75, "symmetry_number": 1}, "Ti(CH3NCH2)(N(CH3)2)Cl2": {"spin": "doublet", "dipole_D": 6.89, "symmetry_number": 1}, "H2O": {"spin": "singlet", "reacting_bonds": ["O–H 0.96 Å, order 1.00"], "dipole_D": 2.05, "symmetry_number": 2}}, "reaction_enthalpy_at_298_K_kJ_mol": {"ωB97M-V": -183.6, "PW6B95-D3(BJ)": -169.7, "PBE0-D3(BJ)": -153.8, "r²SCAN-D4": -125.2, "range": "58.4 kJ/mol, 37% of their mean size", "signs": "agree"}, "of_which_zero_point_kJ_mol": 2.3, "reaction_entropy_at_298_K_J_mol_K": 14.0, "ωB97M-V_reaction_free_energy_at_1_bar_kJ_mol": {"100 °C": -188.4, "200 °C": -189.1, "300 °C": -189.7, "400 °C": -190.2}, "paths": [{"whole_spin": "doublet", "tries": 224, "path": "The lowest found. A lower one may exist.", "stages": [{"saddle_between": "the reactants' complex and the products' complex, by descents on the potential, whose saddle is like this one", "imaginary_mode_cm-1": "1469i", "enthalpy_over_the_free_reactants_at_298_K_kJ_mol": {"ωB97M-V": -103.3, "PW6B95-D3(BJ)": -107.7, "PBE0-D3(BJ)": -109.3, "r²SCAN-D4": -124.9, "range": "21.6 kJ/mol, 19% of their mean size", "signs": "agree"}, "of_which_zero_point_kJ_mol": -1.3, "entropy_at_298_K_J_mol_K": -161.4, "parting": ["C–H 1.41 Å, order 0.52"], "forming": ["O–H 1.23 Å, order 0.41"], "other_bonds_between_the_two": ["Ti–O 2.00 Å, order 0.68"], "charge_on_the_first_reactants_atoms_e": 0.09, "spin_on_them": 0.93, "structure_Å": "Ti 0.00 0.00 0.00; C 2.39 0.44 -1.60; H 3.04 -0.37 -1.98; H 3.00 1.35 -1.48; H 1.61 0.65 -2.34; N 1.80 0.06 -0.33; C 2.75 -0.27 0.72; H 3.41 0.60 0.92; H 2.23 -0.53 1.65; H 3.38 -1.12 0.42; C 0.36 -2.88 -0.35; H -0.43 -2.16 -1.28; H 1.33 -2.66 -0.83; H 0.14 -3.95 -0.21; N 0.00 -2.01 0.65; C -0.97 -2.50 1.62; H -0.79 -2.01 2.59; H -0.89 -3.59 1.73; H -2.00 -2.25 1.30; Cl -0.74 1.85 -1.12; Cl -0.46 0.68 2.08; O -0.89 -1.04 -1.46; H -1.10 -0.66 -2.32"}], "lowest_complexes_found": [{"what": "the products' complex", "enthalpy_over_the_free_reactants_at_298_K_kJ_mol": {"ωB97M-V": -261.9, "PW6B95-D3(BJ)": -243.0, "PBE0-D3(BJ)": -226.8, "r²SCAN-D4": -198.0, "range": "63.9 kJ/mol, 27% of their mean size", "signs": "agree"}, "entropy_at_298_K_J_mol_K": -133.9, "parting": ["C–H 5.39 Å, order 0.00"], "forming": ["O–H 0.97 Å, order 0.94"], "other_bonds_between_the_two": ["Ti–O 2.21 Å, order 0.38"], "charge_on_the_first_reactants_atoms_e": 0.01, "spin_on_them": 0.99}, {"what": "the reactants' complex", "enthalpy_over_the_free_reactants_at_298_K_kJ_mol": {"ωB97M-V": -204.1, "PW6B95-D3(BJ)": -202.4, "PBE0-D3(BJ)": -200.5, "r²SCAN-D4": -214.1, "range": "13.6 kJ/mol, 7% of their mean size", "signs": "agree"}, "entropy_at_298_K_J_mol_K": -140.2, "parting": ["C–H 1.10 Å, order 0.94"], "forming": ["O–H 2.34 Å, order 0.00"], "other_bonds_between_the_two": ["Ti–O 1.82 Å, order 1.15"], "charge_on_the_first_reactants_atoms_e": 0.17, "spin_on_them": 0.99}]}], "rates": {"°C": [100, 200, 300, 400], "log10_rate_constant_cm3_per_molecule_and_s": {"ωB97M-V": [-9.3, -9.2, -9.2, -9.1], "PW6B95-D3(BJ)": [-9.3, -9.2, -9.2, -9.1], "PBE0-D3(BJ)": [-9.3, -9.2, -9.2, -9.1], "r²SCAN-D4": [-9.3, -9.2, -9.2, -9.1], "range": [0.0, 0.0, 0.0, 0.0]}, "ωB97M-V_log10_chance_per_collision": [0.0, 0.0, 0.0, 0.0], "ωB97M-V_limited_at_300_°C_by": "the reactants' meeting, so this is only a ceiling, and the need to line up can make the real rate far lower", "ωB97M-V_tunnelling_factor_at_the_highest_saddle": [1.0, 1.0, 1.0, 1.0]}, "doubts": ["Some of these results are doubtful; see the notes after them."], "notes_on_the_results": {"doubts": ["Its highest saddle lies below the free reactants in electronic energy, where transition-state theory overstates the rate. No barrier was sought on the way into the complex before it."]}, "run_times": ["search over shapes, conformers and spins, with the learned potential OrbMol-v2, 4 runs (2 to 21 atoms): 9 to 111 s each on 4 vCPUs (AMD EPYC, Intel Xeon).", "ωB97X-D3(BJ) relaxations and vibrations, and single points in four functionals, in PySCF, 2 runs (20 to 21 atoms): 2,539 to 4,283 s each on 8 vCPUs (AMD EPYC).", "ωB97X-D3(BJ) relaxations and vibrations, and single points in four functionals, in PySCF, 2 runs (2 to 3 atoms): 7 to 18 s each on 4 vCPUs (AMD EPYC).", "search for a reaction's path, with the learned potential OrbMol-v2, 2 runs (23 atoms): 750 to 813 s each on 16 vCPUs (AMD EPYC).", "ωB97X-D3(BJ) saddle search and vibrations, and single points in four functionals, in PySCF (23 atoms): 3,212 s on 16 vCPUs (AMD EPYC).", "ωB97X-D3(BJ) relaxation of a complex, its vibrations, and single points in four functionals, in PySCF, 2 runs (23 atoms): 3,303 to 3,343 s each on 16 vCPUs (AMD EPYC, Intel Xeon)."]}